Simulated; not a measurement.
{"formula": "PdCuIn4", "space_group": "P4/mmm", "property": "plasma frequency and Fermi velocity", "method": {"name": "r²SCAN", "program": "The DFT code and BoltzTraP2 26.3.1", "known_error": "In our tests on 28 metals, its plasma frequencies missed the measured ones by 13% in the median and were mostly too high, most of all in the magnets Fe and FeSn, at 1.7 and 2.6 times the measured."}, "notes": ["BoltzTraP2 interpolated the bands from 390 irreducible k-points. The sums over the Fermi surface are at 300 K, without spin–orbit coupling. The plasma frequency is Drude's, unscreened. All electrons are taken to have one mean free path λ, which isn't calculated. Correlations that make electrons heavier are left out."], "structure": {"cell": {"a": 4.486, "c": 6.343}, "sites": [["Pd", "1a", 0, 0, 0], ["Cu", "1d", 0.5, 0.5, 0.5], ["In", "4i", 0, 0.5, 0.2546]], "relaxed_in": "r²SCAN", "starting_structure": "a guess, made by putting other elements into a known structure and scaling its cell"}, "values": {"plasma_frequency_eV": 7.39, "rms_fermi_velocity_1e5_m_per_s": 11.6, "resistivity_times_mean_free_path_1e-16_ohm_m2": 10.8, "lowest_plasma_frequency_eV": 6.88, "highest_plasma_frequency_eV": 7.63, "resistivity_times_mean_free_path_along_best_axis_1e-16_ohm_m2": 10.1, "resistivity_times_mean_free_path_along_worst_axis_1e-16_ohm_m2": 12.4}, "ground_state": {"method": "r²SCAN", "program": "dft", "energy_above_hull_meV_per_atom": 2, "magnetic_order": "none"}, "notes_on_the_results": {"notes": ["The plasma frequency is 7.63 eV in the ab plane and 6.88 along c, with a root mean square of 7.39. On their own k-mesh, these sums have 0.33 states per eV and atom at the Fermi level.", "The resistivity times λ is 10.1 × 10⁻¹⁶ Ω m² in the ab plane and 12.4 along c, with a harmonic mean of 10.8."]}, "run_times": {"this_property": ["r²SCAN single point with band energies, 2 runs (6 atoms, 360 k-points): 22 s (bands at 72 k-points) and 25 s (bands at 168 k-points) on 4 vCPUs (Intel Xeon).", "r²SCAN single point with band energies, 3 runs (6 atoms, 360 k-points): from 7 s (bands at 320 k-points) to 12 s (bands at 390 k-points) on 16 vCPUs, summing to 30 s.", "BoltzTraP2, band interpolation and Boltzmann transport, 3 runs (6 atoms): from 14 s (7 bands, 168 irreducible k-points) to 17 s (8 bands, 390 irreducible k-points) on 4 vCPUs (AMD EPYC), summing to 46 s.", "Together these used 14 vCPU-minutes."]}}